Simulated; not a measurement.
{"material": "Fm-3m ErAs(100) on F-43m AlAs(100)", "family": "metals on semiconductors and insulators", "design": {"substrate": "AlAs", "film": "ErAs", "fit": 1}, "method": "One abrupt interface between two stoichiometric slabs in vacuum, at 0 K, with the film strained to the substrate. Indices are on the axes of each space group's standard setting. Each crystal was relaxed beforehand in r²SCAN+rVV10 in VASP. The learned potential PET-MAD ranked its faces and endings, and with D3 chose the arrangement, and but for magnetic metals and some other magnets set the film's thinning and inner displacements and each slab's far face, which DFT holds as they are. r²SCAN+rVV10 in our DFT code (PAW, 480 eV, dipole correction) relaxed up to 6 Å on each side of the interface, and the same atoms of each slab alone, for up to three pairs of endings. The values are those of the pair with the highest work of separation less the cost of its two cuts, which is the potential's less what the bare slabs gain in DFT. Band edges are those of the unstrained bulk crystals in HSE06, plus any spin–orbit shift from r²SCAN in VASP, lined up by the atoms' potentials in each slab's middle, and followed to the interface along any field there.", "check_against_measurements": {"summary": "The barriers were compared with published measurements on 249 pairs, whatever face was measured and with a pair's two barriers related by its measured gap, and were 0.45 eV off for electrons and 0.53 for holes (root mean square), with the largest misses on wide gaps. Their differences between two substrates under one metal beat predicting none, though for electrons only narrowly without the gaps of over 5 eV, but those between two metals on one substrate didn't: they were 0.44 eV off against 0.38, though 70% of those measured at 0.2 eV or more had the right sign. The works were compared with those of 62 pairs, mostly from liquid drops on ceramics or glass and then raised by 28% (the median by which the solid metals' calculated surface energies exceed their liquids' measured surface tensions), and were 0.76 J/m² too high on average, most of all on nitrides, SiC and diamond, and their differences were worse than predicting none (1.04 against 0.54 J/m²). The dipole is unchecked. Where two metals' barriers were calculated to differ by 0.65 eV or more, the measured difference was typically a third of that, so a ranking of metals is the calculation's, and may not hold in real contacts. The 25 electron barriers that were calculated at 0.6 eV or less, with 1.5 eV or more for holes, were 0.5 eV too low on average. About a fifth of the library was added after this comparison: most of its magnets, ordered alloys and semimetals, every crystal of over 24 atoms, and those with Pr, Nd or a noble gas. Eleven electron barriers with those metals, seven of them Cr's, were then 0.77 eV off, or 0.43 without Cr on BN, which was 2.2 eV too low. Three more were stopped unfinished.", "properties": {"electron barrier": {"bar": "missed, with an error in a change of substrate of 0.63 eV, against a bar of 0.40 and 1.31 for predicting no change", "least_change_taken_as_resolved": "0.65 eV"}, "hole barrier": {"bar": "missed, with an error in a change of substrate of 0.80 eV, against a bar of 0.40 and 1.71 for predicting no change", "least_change_taken_as_resolved": "0.8 eV"}}, "failed": {"a barrier's change between two metals on one substrate": "an error of 0.44 eV, against a bar of 0.40 and 0.38 for predicting no change", "work of separation": "an error in a change of 1.04 J/m², against a bar of 0.45 and 0.54 for predicting no change"}}, "known_limit": "Against measurements of liquid metals on crystals with a gap, this method's works of separation did worse than predicting no change. They are those of ideal, clean faces, and can be many times the measured ones, above all on diamond, SiC and nitrides. Where our DFT code holds a lanthanide's 4f shell in the core, it uses pslibrary's PAW files with an added f projector. That projector was set by agreement with VASP, so a repeat in VASP isn't wholly independent. Our DFT code often warns that a k-mesh, which is shifted off Γ, lacks the crystal's symmetry. For 107 bulk crystals with that warning, the HSE06 gaps were within 0.1 eV of VASP's. Its effect on the slabs is untested.", "warnings": ["The 4f electrons of Er are held in the core, as for a trivalent atom, by pslibrary's PAW files with an added f projector that was set by agreement with VASP.", "Nothing tests how far the two crystals would react in time, or whether this interface could be grown. Other faces, endings or oxygen contents can give very different values."], "caution": "Some of these results are doubtful; see the notes after them.", "substrate": {"formula": "AlAs", "space_group": "F-43m", "lattice_lengths_A": [5.667, 5.667, 5.667], "face": "(100)", "cells_in_the_ending": 2, "outer_planes_before_relaxing": "Al, As₂ at 1.4 Å, Al₂ at 2.8 Å", "on_the_relaxed_bare_face": "each element's outermost atom lies at a depth of 0.0 Å for As and 0.1 Å for Al", "hse06_gap_eV": 1.98, "r2scan_rvv10_gap_without_spin_orbit_coupling_eV": 1.76, "spin_orbit_coupling_included": true, "bare_ionisation_energy_eV": 5.73, "bare_electron_affinity_eV": 3.75}, "film": {"formula": "ErAs", "space_group": "Fm-3m", "lattice_lengths_A": [5.739, 5.739, 5.739], "face": "(100)", "cells_in_the_ending": 1, "outer_planes_before_relaxing": "ErAs, ErAs at 2.9 Å", "on_the_relaxed_bare_face": "each element's outermost atom lies at a depth of 0.0 Å for As and 0.2 Å for Er", "note": "The lattice lengths are the unstrained crystal's, and the bare levels the strained film's.", "bare_work_function_eV": 4.08}, "fit": "2 cells of ErAs(100) on 2 of AlAs(100), with [010] along [001], in 32.1 Å² and 48 atoms; the film is strained by −1.2% and −1.2% in the plane and +0.6% along its normal", "values": {"electron_barrier_eV": 1.61, "hole_barrier_eV": 0.37, "work_of_separation_J_per_m2": 1.36, "shortest_distance_across_A": 2.78, "interface_dipole_eV": -1.28}, "standard_errors": {}, "definitions": {"electron_barrier_eV": "The substrate's conduction edge less the Fermi level.", "hole_barrier_eV": "The Fermi level less the substrate's valence edge.", "work_of_separation_J_per_m2": "The energy to part the interface into two relaxed slabs, with the film still strained.", "shortest_distance_across_A": "The shortest distance between an atom of the substrate and one of the film.", "interface_dipole_eV": "How far joining raises the film's levels against the substrate's, from where a common vacuum level puts them."}, "search": ["the learned potential PET-MAD, with D3's dispersion, relaxed 32 placings of 2 pairs of endings, and has a work of separation of 1.33 J/m² for this one", "AlAs(100) is made neutral by a partly filled outer plane, and ends, before relaxing and in 2 cells of its face, in Al, As₂ at 1.4 Å, Al₂ at 2.8 Å", "ErAs ends, before relaxing and in one cell of its face, in ErAs, ErAs at 2.9 Å", "the potential has no spin, and was given Y in place of Er"], "other_endings": ["in the same DFT with AlAs ending in As, Al₂ at 1.4 Å, As₂ at 2.8 Å, which ranks 0.77 J/m² behind: electron barrier 1.54 eV, hole barrier 0.44 eV, dipole −2.15 eV and work of separation 0.90 J/m², with a bare ionisation energy of 6.67 eV for AlAs and As–As nearest across (its joined cell's furthest atom, of Al, moved 0.91 Å; less sure, for a field in a slab, states deep in a bare slab's gap and the start of a reaction or of mixing)"], "bonding": "shortest distance across 2.78 Å (As–Al, the film's atom first); contacts within 1.17 times their covalent radii and 0.7 Å of both atoms' shortest: As–Al 6.2 per nm² at 2.78–2.79 Å, Er–As 6.2 per nm² at 2.92 Å, Er–Al 6.2 per nm² at 3.03 Å", "structure": {"cell_A": [[4.007, 4.007, 0.0], [-4.007, 4.007, 0.0], [0.0, 0.0, 44.8]], "symbols": "Al As As Al Al As As Al Al As As Al Al As As Al Al As As Al Al As As Al Al As As Al Er As Er As Er As Er As Er As Er As Er As Er As Er As Er As", "substrate_atoms": 28, "positions_from_the_learned_potential_A": [[-2.0, 6.01, 6.73], [-2.0, 3.73, 6.55], [2.0, 4.29, 6.55], [0.0, 8.01, 8.02], [-0.0, 4.0, 8.02], [-0.02, 6.01, 9.47], [0.01, 2.0, 9.47], [-2.0, 6.01, 10.89], [2.0, 6.01, 10.89], [-2.0, 4.01, 12.3], [2.0, 4.01, 12.3], [-0.0, 0.0, 13.72], [0.0, 4.01, 13.72], [-0.0, 6.01, 15.14], [0.0, 2.0, 15.14], [-2.0, 6.01, 16.55], [-2.0, 2.0, 16.55], [-2.0, 4.01, 17.97], [2.0, 4.01, 17.97], [4.01, 4.01, 19.39], [0.0, 4.01, 19.38], [-0.0, 6.0, 20.79], [-0.0, 2.01, 20.79], [2.0, 2.0, 22.22], [2.0, 6.01, 22.22], [-2.24, 4.01, 23.63], [2.23, 4.01, 23.63], [-0.0, 4.0, 24.43], [-2.0, 4.02, 38.09], [0.0, 2.01, 38.25], [0.0, 2.01, 35.28], [-2.0, 4.01, 35.25], [-2.0, 4.01, 32.35], [0.0, 2.01, 32.35], [-0.0, 2.05, 29.43], [-2.05, 4.01, 29.46], [-2.14, 4.01, 26.57], [-0.0, 2.15, 26.45], [2.0, 4.02, 38.09], [0.0, 6.02, 38.25], [0.0, 6.02, 35.28], [2.0, 4.01, 35.25], [2.01, 4.01, 32.35], [0.0, 6.01, 32.35], [0.0, 5.97, 29.43], [2.04, 4.01, 29.46], [2.14, 4.01, 26.57], [-0.0, 5.87, 26.46]], "relaxed_positions_A": [[-2.0, 6.01, 6.73], [-2.0, 3.73, 6.55], [2.0, 4.29, 6.55], [0.0, 8.01, 8.02], [-0.0, 4.0, 8.02], [-0.02, 6.01, 9.47], [0.01, 2.0, 9.47], [-2.0, 6.01, 10.89], [2.0, 6.01, 10.89], [-2.0, 4.01, 12.3], [2.0, 4.01, 12.3], [0.0, 0.0, 13.72], [0.0, 4.01, 13.72], [0.0, 6.01, 15.14], [0.0, 2.0, 15.14], [-2.0, 6.01, 16.55], [-2.0, 2.0, 16.55], [-2.0, 4.01, 17.97], [2.0, 4.01, 17.97], [4.01, 4.01, 19.39], [0.0, 4.01, 19.38], [0.0, 6.0, 20.8], [0.0, 2.01, 20.8], [2.0, 2.0, 22.23], [2.0, 6.01, 22.23], [-2.25, 4.01, 23.66], [2.24, 4.01, 23.66], [-0.0, 4.01, 24.41], [-2.01, 4.02, 38.01], [-0.0, 2.01, 38.17], [0.0, 2.01, 35.2], [-2.01, 4.01, 35.17], [-2.0, 4.01, 32.27], [0.0, 2.01, 32.27], [0.0, 2.04, 29.4], [-2.04, 4.01, 29.42], [-2.11, 4.01, 26.58], [-0.0, 2.13, 26.46], [2.0, 4.02, 38.01], [-0.0, 6.02, 38.17], [0.0, 6.02, 35.2], [2.0, 4.01, 35.17], [2.0, 4.01, 32.27], [0.0, 6.01, 32.27], [0.0, 5.98, 29.4], [2.04, 4.01, 29.42], [2.11, 4.01, 26.58], [-0.0, 5.9, 26.46]], "largest_force_eV_per_A": 0.01}, "notes_on_the_results": {"warnings": ["AlAs's bare levels, and so the dipole, are those of its partly filled plane, and may be far from a real surface's. So may the line-up, where the crystals hardly bond.", "ErAs has few states at its Fermi level, which its faces, strain or doping can therefore move, and it's calculated without spin–orbit coupling.", "Alone, the slab of AlAs has rearranged, moving an atom of Al by 1.4 Å. Its bare levels are that slab's, and the work is measured against it."]}, "run_times": ["structure search with the learned potential PET-MAD and D3 (48 atoms): 107 s on 16 vCPUs (AMD EPYC).", "r²SCAN+rVV10 potentials and edges of a bulk crystal in our DFT code (2 atoms): 4 s on 16 vCPUs (AMD EPYC).", "HSE06 band edges of a bulk crystal in our DFT code (2 atoms): 6 s on 16 vCPUs (AMD EPYC).", "r²SCAN+rVV10 relaxation of a slab in our DFT code, 5 runs (20 to 48 atoms): 23 to 174 s each on 16 vCPUs (AMD EPYC, Intel Xeon).", "r²SCAN+rVV10 single point of a slab in our DFT code, 5 runs (20 to 48 atoms): 43 to 320 s each on 16 vCPUs (AMD EPYC)."]}